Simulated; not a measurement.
{"property": "how strain changes a point defect's energies", "host": "zinc-blende GaAs", "formula": "GaAs", "defect": "As on a site of Ga paired with B on a site of Ga", "symbol": "As_Ga–B_Ga", "method": "Plane-wave PAW DFT, in a supercell of 256 sites with one k-point away from Γ, Gaussian smearing of 0.01 eV and no symmetry, at 0 K and without vibrations, dispersion or spin–orbit coupling. Each charge starts from its own lowest site, structure and spin, which a search of many sites, rebonded shapes and random moves had found in r²SCAN and HSE06, without strain and with an older build. HSE06 relaxed the atoms to 0.005 eV/Å without strain, and to 0.01 at each strain of the series. DD-r²SCAN and r²SCAN each moved the atoms again, without strain. Each method has its own lattice and elastic constants, and its cutoff's middle is 390 eV in HSE06, 450 eV in DD-r²SCAN and 450 eV in r²SCAN. DD-r²SCAN is a dielectric-dependent global hybrid on r²SCAN, whose 8.6% of exact exchange is the inverse of r²SCAN's optical permittivity. G₀W₀ gives only the slope of the host's gap, on r²SCAN's orbitals and lattice and among 6×6×6 k-points, and warned that its gap or screening isn't converged. Each relaxed cell was searched for lower electronic states, with an open shell's net spin held. A strained one starts from the unstrained structure and magnetic order, so another form may come lower under strain. Dipoles come from the stress less the perfect supercell's, averaged over the defect's own symmetry. Charged formation energies have Kumagai and Oba's correction, with r²SCAN's static permittivity and its slope in the strain. Their dipoles take the band edge's own slope, in place of the program's estimated offset.", "known_error": "Against measurements, and as a share of their mean size, HSE06 missed the volumes of 12 dopants in Si, Ge, GaAs and diamond by 20% on average, the pressure shifts of 16 levels in Si, Ge, GaAs and InP by 19%, and the traceless dipoles of 6 defects in Si and diamond by 26%, with every clear sign right. Most of those levels' shifts are largely the band's own. No other host was checked, and so no oxide or nitride.", "definitions": "Strain and stress are positive in tension. The conventional cell's a lies along x and its b in the plane of x and y, and tensors are listed as xx, yy, zz, yz, xz and xy. The elastic dipole is minus the formation energy's slope in the strain, with the atoms' chemical potentials fixed. The relaxation volume is that energy's slope in the pressure, where 1 Å³ is 6.24 meV/GPa. It's the crystal's change of volume at a fixed number of sites. An atom's listed neighbours are only its nearest, and may leave out bonds that are over about a tenth longer. A charged defect's values depend on where its electrons go, and have the Fermi level tied to the valence band's top unless they name the conduction band. Where a strain splits either edge, dipoles and slopes take its mean, while the series takes the highest valence state and the lowest conduction one. Under biaxial strain the crystal is a film on the named plane with a free face, and under uniaxial stress a bar along the named direction with free sides, both by linear elasticity. Slopes are for the printed orientation under each equivalent plane or direction. The series takes at each sign the one that lowers the energy most, as if the defect could turn. Each charge is oriented and turned by itself, so the difference of two charges' printed slopes needn't be a level's.", "notes": [], "host_crystal": {"space_group": "F-43m", "a_b_c_Å": {"HSE06": [5.684, 5.684, 5.684], "DD-r²SCAN": [5.658, 5.658, 5.658], "r²SCAN": [5.668, 5.668, 5.668]}, "volume_per_atom_Å3": {"HSE06": 22.95, "DD-r²SCAN": 22.64, "r²SCAN": 22.76}, "bulk_modulus_GPa": {"HSE06": 72, "DD-r²SCAN": 75, "r²SCAN": 72}, "elastic_constants_in_HSE06_GPa": {"C11": 117, "C12": 50, "C44": 60}, "band_gap_eV": {"HSE06": 1.28, "DD-r²SCAN": 1.4, "r²SCAN": 0.96}, "gap_under_pressure_meV_per_GPa": {"HSE06": 117.0, "DD-r²SCAN": 113.9, "r²SCAN": 110.7, "G₀W₀": 123.9}, "dipole_to_add_per_unit_charge_for_the_conduction_band_in_HSE06_eV": [8.4, 8.4, 8.4, 0.0, 0.0, 0.0]}, "states": [{"charge": 2, "net_spin_μB": 0, "structure_in_HSE06": {"point_group_within_0.04_Å": "m", "in_words": "One B has 4 As at 2.15 to 2.20 Å, and lies on a site of Ga, which in the perfect crystal has 4 neighbours at a mean 2.46 Å. One As has 4 As at 2.47 to 2.54 Å, and lies on a site of Ga, which in the perfect crystal has 4 neighbours at a mean 2.46 Å. The host's other largest moves are As by 0.32 Å.", "nearest_atoms_Å": ["As -1.39 -1.39 -0.02", "B 1.39 1.39 0.02", "As 2.66 0.15 1.23", "As 0.15 2.66 1.23", "As 2.62 2.62 -1.28", "As 0.16 0.16 -1.32", "As -0.02 -2.87 1.40", "As -2.87 -0.02 1.40", "As -2.84 -2.84 -1.45"]}, "Bader_charges_and_volumes_in_HSE06": "B +0.23 e and 10.4 Å³; As +0.02 e and 23.6 Å³; the perfect host's As -0.82 e and 29.4 Å³; the perfect host's Ga +0.82 e and 16.5 Å³", "elastic_dipole_eV": {"HSE06": [-7.2, -7.2, -6.7, -0.1, -0.1, 0.1], "DD-r²SCAN": [-6.7, -6.7, -6.3, -0.1, -0.1, 0.1], "r²SCAN": [-6.2, -6.2, -5.8, -0.1, -0.1, 0.2]}, "relaxation_volume_Å3": {"HSE06": -15.7, "DD-r²SCAN": -14.1, "r²SCAN": -13.5}, "relaxation_volume_with_the_Fermi_level_at_the_conduction_band_Å3": {"HSE06": 21.8, "DD-r²SCAN": 22.4, "r²SCAN": 22.0}, "slopes_of_the_formation_energy": {"meV_per_%_of_biaxial_strain": {"(0 0 1)": {"HSE06": 87, "DD-r²SCAN": 81, "r²SCAN": 74}, "(0 1 0), (1 0 0)": {"HSE06": 78, "DD-r²SCAN": 73, "r²SCAN": 68}}, "meV_per_%_of_strain_under_uniaxial_stress": {"[1 1 0]": {"HSE06": 42, "DD-r²SCAN": 39, "r²SCAN": 35}, "[1 -1 0]": {"HSE06": 43, "DD-r²SCAN": 41, "r²SCAN": 38}, "[1 0 -1], [0 1 -1]": {"HSE06": 37, "DD-r²SCAN": 34, "r²SCAN": 32}, "[0 1 1], [1 0 1]": {"HSE06": 40, "DD-r²SCAN": 37, "r²SCAN": 35}}}}, {"charge": 1, "net_spin_μB": 1, "structure_in_HSE06": {"point_group_within_0.04_Å": "m", "in_words": "One B has 4 As at 2.14 to 2.16 Å, and lies on a site of Ga, which in the perfect crystal has 4 neighbours at a mean 2.46 Å. One As has 4 As at 2.50 to 2.66 Å, and lies on a site of Ga, which in the perfect crystal has 4 neighbours at a mean 2.46 Å. The host's other largest moves are As by 0.41 Å. The largest moments, in μB, are 0.24 on As and 0.18 on As.", "nearest_atoms_Å": ["As -1.43 0.02 1.43", "B 1.43 -0.02 -1.43", "As 0.23 1.29 -0.23", "As 2.65 1.24 -2.65", "As 2.65 -1.26 -0.14", "As 0.14 -1.26 -2.65", "As -2.90 -1.46 0.06", "As -0.06 -1.46 2.90", "As -2.96 1.41 2.96"]}, "Bader_charges_and_volumes_in_HSE06": "B +0.24 e and 10.2 Å³; As +0.14 e and 23.9 Å³", "elastic_dipole_eV": {"HSE06": [-6.1, -7.8, -6.1, -0.4, -3.2, 0.4], "DD-r²SCAN": [-5.6, -7.4, -5.6, -0.4, -3.3, 0.4], "r²SCAN": [-5.2, -6.8, -5.2, -0.4, -3.0, 0.4]}, "relaxation_volume_Å3": {"HSE06": -14.9, "DD-r²SCAN": -13.2, "r²SCAN": -12.8}, "relaxation_volume_with_the_Fermi_level_at_the_conduction_band_Å3": {"HSE06": 3.9, "DD-r²SCAN": 5.1, "r²SCAN": 5.0}, "slopes_of_the_formation_energy": {"meV_per_%_of_biaxial_strain": {"(0 0 1), (1 0 0)": {"HSE06": 87, "DD-r²SCAN": 82, "r²SCAN": 76}, "(0 1 0)": {"HSE06": 56, "DD-r²SCAN": 48, "r²SCAN": 47}}, "meV_per_%_of_strain_under_uniaxial_stress": {"[1 1 0], [0 1 -1]": {"HSE06": 38, "DD-r²SCAN": 36, "r²SCAN": 34}, "[1 -1 0], [0 1 1]": {"HSE06": 47, "DD-r²SCAN": 45, "r²SCAN": 41}, "[1 0 -1]": {"HSE06": -6, "DD-r²SCAN": -10, "r²SCAN": -8}, "[1 0 1]": {"HSE06": 60, "DD-r²SCAN": 57, "r²SCAN": 53}}}}, {"charge": 0, "net_spin_μB": 0, "structure_in_HSE06": {"point_group_within_0.04_Å": "m", "in_words": "One B has 4 As at 2.10 to 2.17 Å, and lies 0.15 Å from a site of Ga, which in the perfect crystal has 4 neighbours at a mean 2.46 Å. One As has 4 As at 2.53 to 2.69 Å, and lies on a site of Ga, which in the perfect crystal has 4 neighbours at a mean 2.46 Å. The host's other largest moves are As by 0.49 Å, As by 0.31 Å and As by 0.31 Å.", "nearest_atoms_Å": ["As -1.46 0.04 1.46", "B 1.46 -0.04 -1.46", "As 0.26 1.20 -0.26", "As 2.68 1.20 -2.68", "As 2.64 -1.29 -0.14", "As 0.14 -1.29 -2.64", "As -2.92 -1.50 0.08", "As -0.09 -1.50 2.92", "As -3.06 1.37 3.06"]}, "Bader_charges_and_volumes_in_HSE06": "B +0.25 e and 10.0 Å³; As +0.24 e and 23.7 Å³", "elastic_dipole_eV": {"HSE06": [-4.7, -9.0, -4.7, -0.2, -6.6, 0.2], "DD-r²SCAN": [-4.1, -8.2, -4.1, -0.2, -6.3, 0.2], "r²SCAN": [-3.9, -7.5, -3.9, -0.2, -5.6, 0.2]}, "relaxation_volume_Å3": {"HSE06": -13.6, "DD-r²SCAN": -11.7, "r²SCAN": -11.3}, "slopes_of_the_formation_energy": {"meV_per_%_of_biaxial_strain": {"(0 0 1), (1 0 0)": {"HSE06": 97, "DD-r²SCAN": 88, "r²SCAN": 80}, "(0 1 0)": {"HSE06": 17, "DD-r²SCAN": 11, "r²SCAN": 15}}, "meV_per_%_of_strain_under_uniaxial_stress": {"[1 1 0], [0 1 -1]": {"HSE06": 46, "DD-r²SCAN": 42, "r²SCAN": 38}, "[1 -1 0], [0 1 1]": {"HSE06": 49, "DD-r²SCAN": 45, "r²SCAN": 41}, "[1 0 -1]": {"HSE06": -59, "DD-r²SCAN": -59, "r²SCAN": -50}, "[1 0 1]": {"HSE06": 75, "DD-r²SCAN": 70, "r²SCAN": 64}}}}], "levels": [{"transition": "(+2/+1)", "above_the_valence_band_eV": {"HSE06": 0.37, "DD-r²SCAN": 0.31, "r²SCAN": 0.1}, "growth_of_its_distance_from_the_valence_band_meV_per_GPa": {"HSE06": 5, "DD-r²SCAN": 6, "r²SCAN": 4}, "growth_of_its_distance_from_the_conduction_band_meV_per_GPa": {"HSE06": 112, "DD-r²SCAN": 108, "r²SCAN": 106}}, {"transition": "(+1/0)", "above_the_valence_band_eV": {"HSE06": 0.74, "DD-r²SCAN": 0.74, "r²SCAN": 0.51}, "growth_of_its_distance_from_the_valence_band_meV_per_GPa": {"HSE06": 8, "DD-r²SCAN": 9, "r²SCAN": 9}, "growth_of_its_distance_from_the_conduction_band_meV_per_GPa": {"HSE06": 109, "DD-r²SCAN": 105, "r²SCAN": 101}}], "agreement_of_the_methods": "Each of the defect's volumes and slopes has 3 methods. Of the 27 that aren't close to zero, they agree on every sign, and their range is a median 15% of the largest size. They agree on the order of the charges' volumes.", "series_in_HSE06": {"hydrostatic_pressure": {"volume_change_%": [-1.5, 0.0, 1.5], "pressure_GPa": [1.12, 0.0, -1.04], "band_gap_eV": [1.413, 1.285, 1.158], "charge_+2": {"change_in_formation_energy_meV": [-110, 0, 104], "the_same_at_the_conduction_band_meV": [147, 0, -149], "mean_distance_from_B_to_its_4_nearest_As_Å": [2.156, 2.168, 2.179], "mean_distance_from_As_to_its_4_nearest_As_Å": [2.484, 2.495, 2.507]}, "charge_+1": {"change_in_formation_energy_meV": [-103, 0, 98], "the_same_at_the_conduction_band_meV": [25, 0, -28], "mean_distance_from_B_to_its_4_nearest_As_Å": [2.141, 2.153, 2.164], "mean_distance_from_As_to_its_4_nearest_As_Å": [2.546, 2.558, 2.571]}, "charge_0": {"change_in_formation_energy_meV": [-96, 0, 88], "mean_distance_from_B_to_its_4_nearest_As_Å": [2.129, 2.142, 2.154], "mean_distance_from_As_to_its_4_nearest_As_Å": [2.577, 2.592, 2.606]}, "(+2/+1)_above_the_valence_band_eV": [0.379, 0.373, 0.367], "(+1/0)_above_the_valence_band_eV": [0.746, 0.739, 0.729]}, "biaxial_strain_on_(0 0 1)_unless_another_is_named": {"strain_%": [-2.0, -1.0, 0.0, 1.0, 2.0], "stress_GPa": [-2.67, -1.29, 0.0, 1.2, 2.32], "volume_change_per_unit_strain": 1.15, "band_gap_eV": [1.392, 1.342, 1.285, 1.114, 0.947], "rise_of_the_valence_top_beyond_its_mean_slope_meV": [82, 39, 0, 72, 141], "what_spin–orbit_coupling_would_add_to_that_rise_meV": [1, 1, 0, -29, -48], "charge_+2": {"plane": ["(0 0 1)", "(0 0 1)", null, "(0 1 0)", "(0 1 0)"], "change_in_formation_energy_meV": [-22, -13, 0, 219, 426], "the_same_at_the_conduction_band_meV": [193, 102, 0, -122, -249], "mean_distance_from_B_to_its_4_nearest_As_Å": [2.15, 2.159, 2.168, 2.176, 2.184], "mean_distance_from_As_to_its_4_nearest_As_Å": [2.475, 2.485, 2.495, 2.504, 2.512]}, "charge_+1": {"plane": ["(0 0 1)", "(0 0 1)", null, "(0 1 0)", "(0 1 0)"], "change_in_formation_energy_meV": [-112, -54, 0, 124, 238], "the_same_at_the_conduction_band_meV": [-5, 4, 0, -47, -100], "mean_distance_from_B_to_its_4_nearest_As_Å": [2.133, 2.143, 2.153, 2.159, 2.166], "mean_distance_from_As_to_its_4_nearest_As_Å": [2.538, 2.548, 2.558, 2.567, 2.577]}, "charge_0": {"plane": ["(0 0 1)", "(0 0 1)", null, "(0 1 0)", "(0 1 0)"], "change_in_formation_energy_meV": [-238, -107, 0, 12, 15], "mean_distance_from_B_to_its_4_nearest_As_Å": [2.118, 2.13, 2.142, 2.147, 2.152], "mean_distance_from_As_to_its_4_nearest_As_Å": [2.558, 2.576, 2.592, 2.594, 2.598]}, "(+2/+1)_above_the_valence_band_eV": [0.282, 0.332, 0.373, 0.278, 0.185], "(+1/0)_above_the_valence_band_eV": [0.613, 0.685, 0.739, 0.627, 0.516]}, "uniaxial_stress_along_[1 1 0]_unless_another_is_named": {"strain_%": [-1.0, 0.0, 1.0], "stress_GPa": [-1.25, 0.0, 1.19], "volume_change_per_unit_strain": 0.56, "band_gap_eV": [1.27, 1.285, 1.2], "rise_of_the_valence_top_beyond_its_mean_slope_meV": [59, 0, 34], "what_spin–orbit_coupling_would_add_to_that_rise_meV": [-24, 0, -7], "charge_+2": {"direction": ["[1 -1 0]", null, "[1 0 -1]"], "change_in_formation_energy_meV": [74, 0, 104], "the_same_at_the_conduction_band_meV": [45, 0, -65], "mean_distance_from_B_to_its_4_nearest_As_Å": [2.163, 2.168, 2.171], "mean_distance_from_As_to_its_4_nearest_As_Å": [2.491, 2.495, 2.5]}, "charge_+1": {"direction": ["[1 0 1]", null, "[1 0 -1]"], "change_in_formation_energy_meV": [-3, 0, 24], "the_same_at_the_conduction_band_meV": [-18, 0, -61], "mean_distance_from_B_to_its_4_nearest_As_Å": [2.148, 2.153, 2.154], "mean_distance_from_As_to_its_4_nearest_As_Å": [2.554, 2.558, 2.562]}, "charge_0": {"direction": ["[1 0 1]", null, "[1 0 -1]"], "change_in_formation_energy_meV": [-79, 0, -69], "mean_distance_from_B_to_its_4_nearest_As_Å": [2.135, 2.142, 2.141], "mean_distance_from_As_to_its_4_nearest_As_Å": [2.585, 2.592, 2.587]}, "(+2/+1)_above_the_valence_band_eV": [0.296, 0.373, 0.293], "(+1/0)_above_the_valence_band_eV": [0.663, 0.739, 0.646]}}, "run_times": ["HSE06 relaxation and search for lower states of the perfect supercell, in the DFT code (256 atoms): 90 s on one H200.", "HSE06 relaxation and search for lower states, in the DFT code, 3 runs (256 atoms): 103 to 115 s each on one H100.", "HSE06 relaxations and searches for lower states under strain of the perfect supercell, in the DFT code, 6 runs (256 atoms): 164 to 315 s each on one H200.", "HSE06 relaxations and searches for lower states under strain, in the DFT code, 3 runs (256 atoms): 732 to 766 s each on one H100.", "DD-r²SCAN relaxation and search for lower states of the perfect supercell, in the DFT code (256 atoms): 122 s on one H200.", "DD-r²SCAN relaxation and search for lower states, in the DFT code, 3 runs (256 atoms): 131 to 149 s each on one H100.", "r²SCAN relaxation and search for lower states of the perfect supercell, in the DFT code (256 atoms): 281 s on 32 vCPUs (AMD EPYC).", "r²SCAN relaxation and search for lower states, in the DFT code, 3 runs (256 atoms): 494 to 1,143 s each on 32 vCPUs (AMD EPYC, Intel Xeon)."]}